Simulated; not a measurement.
{"series": "Adsorption of SF4 on α-Al₂O₃(0001)", "what_changes": "how the surface is ended", "about": "These values are gathered from the members' own records, and the series may have further members that aren't given here. A pair of members is compared in the methods that have both. The methods disagree on it if two put it in opposite orders, each by more than any stated margin, and it's otherwise too close to tell if one is within that margin. Signs are counted likewise. A percentage is null where the mean size is within the margin. Agreement between methods doesn't show that they're right.", "quantities": [{"quantity": "adsorption energy, in eV", "methods_and_checks": ["Plane-wave PAW DFT, with one adsorbate in a periodic slab's cell. A learned potential proposed the poses, r²SCAN+rVV10 relaxed the best, and the other functionals took its lowest structure, which they relaxed again on metals and left as it was elsewhere, so another form may be lower in them. Each value is for the lowest structure found in which the adsorbate stays whole, counted from the clean slab and the free adsorbate, and is negative for binding. A member that reacted in every start, or in effect in its lowest structure, is missing. Reactions weren't searched for and no barrier was calculated, so a member with no remark on a lower product may be only metastable too. Members can also differ in their cell, as each one's coverage shows, and unlike surfaces in their slab's thickness and in how fully they're ended."], "members": [{"member": "bare α-Al₂O₃(0001)", "note": "0.7 per nm²; F bonded to the surface's Al at 1.78 Å, with 1 S–F bond much stretched; the search also met a lower product of a reaction, at -2.05 eV in r²SCAN+rVV10; its class is unchecked against measurements; its own record has a doubt", "r²SCAN+rVV10": -1.98, "rev-vdW-DF2": -1.84, "RPBE-D3": -1.6, "HSE06-D3": -1.66, "ωB97M-V": -1.68}, {"member": "fluorinated α-Al₂O₃(0001), with 15.3 bridging F per nm²", "note": "0.7 per nm²; no bond to the surface; its class is unchecked against measurements", "r²SCAN+rVV10": -0.28, "rev-vdW-DF2": -0.21, "RPBE-D3": -0.21, "HSE06-D3": -0.27, "ωB97M-V": -0.27}, {"member": "hydroxylated α-Al₂O₃(0001), with 15.3 bridging OH per nm²", "note": "0.7 per nm²; S partly bonded to the surface's O at 2.41 Å, hydrogen-bonded; its class is unchecked against measurements", "r²SCAN+rVV10": -0.8, "rev-vdW-DF2": -0.74, "RPBE-D3": -0.71, "HSE06-D3": -0.67, "ωB97M-V": -0.67}], "agreement": {"margin": 0.05, "all methods": {"on_each_member's_sign": {"agree": 3, "disagree": 0}, "on_each_pair's_order": {"agree": 3, "disagree": 0}}, "rev-vdW-DF2 against r²SCAN+rVV10": {"on_each_member's_sign": {"agree": 3, "disagree": 0}, "on_each_pair's_order": {"agree": 3, "disagree": 0}, "mean_difference": 0.09, "mean_absolute_difference_as_percent_of_the_mean_size": 8.8, "mean_absolute_difference_in_changes_between_members_as_percent_of_their_mean_size": 4.7}, "RPBE-D3 against r²SCAN+rVV10": {"on_each_member's_sign": {"agree": 3, "disagree": 0}, "on_each_pair's_order": {"agree": 3, "disagree": 0}, "mean_difference": 0.18, "mean_absolute_difference_as_percent_of_the_mean_size": 17.6, "mean_absolute_difference_in_changes_between_members_as_percent_of_their_mean_size": 18.2}, "HSE06-D3 against r²SCAN+rVV10": {"on_each_member's_sign": {"agree": 3, "disagree": 0}, "on_each_pair's_order": {"agree": 3, "disagree": 0}, "mean_difference": 0.153, "mean_absolute_difference_as_percent_of_the_mean_size": 15.0, "mean_absolute_difference_in_changes_between_members_as_percent_of_their_mean_size": 18.2}, "ωB97M-V against r²SCAN+rVV10": {"on_each_member's_sign": {"agree": 3, "disagree": 0}, "on_each_pair's_order": {"agree": 3, "disagree": 0}, "mean_difference": 0.147, "mean_absolute_difference_as_percent_of_the_mean_size": 14.4, "mean_absolute_difference_in_changes_between_members_as_percent_of_their_mean_size": 17.1}}}]}